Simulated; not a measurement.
{"property": "nucleation of a metal on a surface: a small cluster, flat against heaped", "metal": "Nb", "atoms": 5, "substrate": "Mo(110)", "series": ["Nb clusters on Mo(110), by the number of atoms", "Clusters of 5 atoms on Mo(110), by the metal", "Clusters of 5 Nb atoms, by the substrate"], "slab": "The slab was cut from the bulk crystal, and its lowest 48 atoms are held. Its cell has 96 atoms.", "method": "Plane-wave PAW DFT, with a dipole correction, a 3×3 k-mesh and 0.15 eV of Gaussian smearing, from which the energies are extrapolated to none. r²SCAN+rVV10 (cutoff 450 eV) chose the structures. RPBE (420 eV) and PBEsol (420 eV) relaxed those again wherever they give a value, with no wider search. Each of these has its own lattice constant. In the DFT code each final energy had a search for lower electronic states with collinear spins, which doesn't try every magnetic order. There is no spin–orbit, zero-point or thermal term, and no vibrations were calculated. The free atom is in each method's lowest state, which needn't be the real atom's.", "search": "The learned potentials PET-MAD-S v1.6.0 and PET-OMat-S v1.0.0 (with D3) relaxed 200 random, grown and altered starts, and any that split or came within 4.3 Å of its periodic image was dropped. r²SCAN+rVV10 at 450 eV on a 2×2 k-mesh shifted off Γ began to relax 11 of their low structures, and went on with 3, of which 3 had the full settings. A potential also chose some of the relaxations' steps, but every structure here ends on DFT's own forces (at most 0.06 eV/Å, or 0.08 in the other relaxed methods).", "definitions": "A cluster is heaped if an atom sits on top of others, or stands over 1.2 Å above one and clearly further from the slab, so an upright one counts. Any other is called flat, and can be tilted, puckered or even three-dimensional. Either may be a saddle. One under which a bond of the slab has parted counts apart, as reacted. Reactions, alloying and defects weren't searched for. But for their difference, the energies are of the lower of flat and heaped, and a positive binding is a gain.", "known_errors": "This method missed our own marks against measurements. In r²SCAN+rVV10, dimers' binding on metals had a median error of 47% (0.09 eV; always guessing the measured median gives 34%), too strong in 6 of 14, with the right sign in 10 of 11 changes over 0.1 eV. Lone atoms' binding, nearly all on metals, had a median error of 26% (0.53 eV; always guessing the measured median gives 15%), too strong in 21 of 26, with the right sign in 48 of 62 changes over 0.1 eV. Whether the flat cluster of six is the lower gave the observed wetting in 50 of 59 pairs, and wrongly said 'wets' in 9 and 'does not wet' in 0, while guessing that metals alone are wetted gets 50. No nitride, silica or passivated face was among these. A search of twice the effort from another seed, on 25 random pairs of this sort, ended over 0.1 eV lower for 8 of 129 structures and as much higher for 1 (by at most 1.2 eV, or 11% of that one's binding against free atoms). It found 6 forms that the first hadn't, and missed 3. With a denser mesh (and a metal one layer thicker) or a wider sheet, the binding per atom of 12 clusters of four against free atoms moved by at most 0.09 eV (2%). Heaped less flat moved by at most 0.11 eV (10% of its mean size), but for one case whose new search missed the lowest heap, by 2.0 eV.", "doubts": ["Some of these results are doubtful; see the notes after them."], "energies_eV": {"heaped less flat, for the whole cluster (positive if flat is lower)": {"r²SCAN+rVV10": 1.2, "RPBE": 1.13, "PBEsol": 1.25}, "binding per atom, against lone adatoms": {"r²SCAN+rVV10": 0.52, "RPBE": 0.48, "PBEsol": 0.59}, "binding of the last atom, against a lone adatom": {"r²SCAN+rVV10": 0.43, "RPBE": 0.36, "PBEsol": 0.5}, "energy per atom over the bulk metal": {"r²SCAN+rVV10": 0.24, "RPBE": 0.21, "PBEsol": 0.27}, "binding per atom, against free atoms": {"r²SCAN+rVV10": 6.52, "RPBE": 6.18, "PBEsol": 7.43}, "binding against two clusters, of 3 and 2 atoms": {"r²SCAN+rVV10": 0.81, "RPBE": 0.72, "PBEsol": 0.93}}, "agreement_on_the_sign": {"heaped less flat, for the whole cluster (positive if flat is lower)": "all 3 methods agree", "binding per atom, against lone adatoms": "all 3 methods agree"}, "structures_in_r²SCAN+rVV10": {"surface_cell_ang": [[10.89, -7.7], [7.26, 10.27]], "flat": {"shape": "planar", "raised_atoms": 0, "distances_between_neighbours_ang": [2.73, 2.75, 2.75, 2.81, 2.82, 3.04, 3.15], "each_atom's_nearest_in_the_slab_ang": ["Mo 2.52, Mo 2.56", "Mo 2.63, Mo 2.64", "Mo 2.53, Mo 2.58, Mo 2.84", "Mo 2.59, Mo 2.60", "Mo 2.56, Mo 2.61"], "heights_over_the_clean_slab's_highest_atom_but_H_ang": [2.08, 2.17, 2.01, 2.1, 2.11], "largest_move_of_a_slab_atom_but_H_ang": 0.1, "bader_charge_e": 0.95, "atoms'_Hirshfeld_moments_muB": [0.0, 0.0, 0.0, 0.0, 0.0], "moment_of_the_cell_muB": 0.0, "work_function_eV": 3.83, "binding_within_the_cluster_lifted_off_and_frozen_eV": 11.37, "binding_of_that_frozen_cluster_to_the_slab_eV": 21.25, "distance_to_its_periodic_image_ang": 8.3, "atoms_from_its_middle_ang": ["Nb -1.85 2.09 -0.01", "Nb -0.94 -0.49 0.08", "Nb 0.11 -3.10 -0.08", "Nb 0.87 2.08 0.00", "Nb 1.81 -0.58 0.01"], "nearest_slab_atoms_ang": ["Mo -0.97 3.35 -2.00", "Mo 0.91 -1.77 -2.08", "Mo -2.78 0.79 -2.01", "Mo -0.95 -4.35 -2.08", "Mo -0.04 0.77 -2.04", "Mo 1.76 3.34 -2.09", "Mo 2.71 0.77 -2.03", "Mo -1.86 -1.81 -2.02", "Mo 1.76 -4.36 -2.01", "Mo 3.66 -1.83 -2.06", "Mo -3.74 3.38 -2.06"]}, "heaped": {"shape": "three-dimensional", "raised_atoms": 1, "distances_between_neighbours_ang": [2.42, 2.42, 2.63, 2.63, 3.13, 3.13, 3.13, 3.13], "each_atom's_nearest_in_the_slab_ang": ["Mo 2.58, Mo 2.58, Mo 2.96", "Mo 3.13", "Mo 2.43, Mo 2.78", "Mo 2.43, Mo 2.78", "Mo 2.58, Mo 2.58, Mo 2.96"], "heights_over_the_clean_slab's_highest_atom_but_H_ang": [2.15, 3.34, 2.07, 2.07, 2.15], "largest_move_of_a_slab_atom_but_H_ang": 0.2, "bader_charge_e": 1.07, "atoms'_Hirshfeld_moments_muB": [0.0, 0.0, 0.0, 0.0, 0.0], "moment_of_the_cell_muB": 0.0, "work_function_eV": 3.85, "binding_within_the_cluster_lifted_off_and_frozen_eV": 12.81, "binding_of_that_frozen_cluster_to_the_slab_eV": 18.61, "distance_to_its_periodic_image_ang": 8.4, "atoms_from_its_middle_ang": ["Nb -1.92 1.36 -0.21", "Nb 0.00 0.00 0.98", "Nb -1.19 -1.69 -0.28", "Nb 1.19 1.69 -0.28", "Nb 1.92 -1.36 -0.21"], "nearest_slab_atoms_ang": ["Mo 1.85 2.61 -2.43", "Mo -1.85 -2.62 -2.43", "Mo 2.74 0.01 -2.24", "Mo -0.91 2.58 -2.24", "Mo 0.91 -2.59 -2.24", "Mo -2.74 -0.01 -2.24", "Mo 0.00 0.00 -2.15", "Mo 3.64 -2.58 -2.28", "Mo -3.65 2.58 -2.28"]}}, "lone_adatom": {"binding_against_the_free_atom_eV": {"r²SCAN+rVV10": 6.01, "RPBE": 5.7, "PBEsol": 6.84}, "in_r²SCAN+rVV10": {"each_atom's_nearest_in_the_slab_ang": ["Mo 2.48, Mo 2.48, Mo 2.82, Mo 2.84"], "heights_over_the_clean_slab's_highest_atom_but_H_ang": [1.89], "largest_move_of_a_slab_atom_but_H_ang": 0.11, "bader_charge_e": 0.34, "atoms'_Hirshfeld_moments_muB": [0.0], "moment_of_the_cell_muB": 0.0, "work_function_eV": 4.39}}, "free_atom's_unpaired_electrons": {"r²SCAN+rVV10": 5.0, "RPBE": 5.0, "PBEsol": 5.0}, "bulk_metal_cohesive_energy_eV": {"r²SCAN+rVV10": 6.76, "RPBE": 6.39, "PBEsol": 7.7}, "clean_slab_in_r²SCAN+rVV10": {"work_function_eV": 4.75}, "other_runs": "Those of the lone adatom, the clean slab and the other references are in this pair's record of two atoms, and each smaller cluster's in its own.", "notes_on_the_results": {"doubts": ["The program questioned the state or energy of the free atom in PBEsol (fractionally_occupied_shell)."]}, "run_times": ["search for a cluster's structures on the learned potential PET-MAD-S v1.6.0 (101 atoms): 380 s on 8 vCPUs (Intel Xeon).", "search for a cluster's structures on the learned potential PET-OMat-S v1.0.0 (101 atoms): 710 s on 8 vCPUs (AMD EPYC).", "r²SCAN+rVV10 points of a first look at a cluster (first steps chosen on PET-MAD-S v1.6.0, corrected to them), in the DFT code, 7 runs (101 atoms): 19 to 27 s each on one H100.", "r²SCAN+rVV10 points of a first look at a cluster (first steps chosen on PET-OMat-S v1.0.0, corrected to them), in the DFT code, 4 runs (101 atoms): 18 to 22 s each on one H100.", "r²SCAN+rVV10 points that relax a cluster (first steps chosen on PET-MAD-S v1.6.0, corrected to them), in the DFT code (101 atoms): 18 s on one H100.", "r²SCAN+rVV10 points that relax a cluster, with the search for lower states (first steps chosen on PET-OMat-S v1.0.0, corrected to them), in the DFT code, 2 runs (101 atoms): 57 to 77 s each on one H100.", "r²SCAN+rVV10 points that relax a cluster, with the search for lower states (first steps chosen on PET-MAD-S v1.6.0, corrected to them), in the DFT code (101 atoms): 74 s on one H100.", "RPBE points that relax a cluster, with the search for lower states (first steps chosen on PET-OMat-S v1.0.0, corrected to them), in the DFT code, 2 runs (101 atoms): 33 to 40 s each on one H100.", "PBEsol points that relax a cluster, with the search for lower states (first steps chosen on PET-OMat-S v1.0.0, corrected to them), in the DFT code, 2 runs (101 atoms): 32 to 39 s each on one H100.", "r²SCAN+rVV10 single points of a cluster lifted off its slab, with the search for lower states, in the DFT code, 2 runs (5 atoms): 20 to 22 s each on one H100."]}